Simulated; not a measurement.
{"formula": "AgZn2GaTe4", "space_group": "I-42m", "property": "effective masses", "method": {"name": "r²SCAN+rVV10 without spin–orbit coupling or phonons, as the bare bands' conductivity masses, averaged over each edge's carriers at 300 K", "program": "The DFT code and BoltzTraP2 26.3.1", "known_error": "In our tests against HSE06 with spin–orbit coupling, r²SCAN's mean masses were 8% off for the electrons of 12 semiconductors and 13% off for the holes of nine, which were mostly too light."}, "notes": ["A carrier's mass is the harmonic mean over directions.", "The distance to the next band is the least at one k-point, among the states within 0.1 eV of the edge.", "Spin–orbit coupling on its heavy atoms can change the masses markedly.", "The remaining notes are on the crystal's structure and ground state.", "r²SCAN+rVV10 puts Cu's and Ag's filled d levels too high, so such a compound's gap is typically 0.6 to 1.1 eV too narrow, and can close.", "With spin–orbit coupling a gap in r²SCAN+rVV10 is usually too narrow, so it needn't be nearer the real one than the gap without."], "values": {"electron_mass_mₑ": 0.11, "electron_masses_by_direction_mₑ": {"in the ab plane": 0.11, "along c": 0.11}, "electron_density_of_states_mass_mₑ": 0.1, "effective_density_of_conduction_states_at_300_K_per_cm3": 8.5e+17, "conduction_bottom_at": "Γ", "distance_to_the_next_conduction_band_eV": 1.01, "hole_mass_mₑ": 0.52, "hole_masses_by_direction_mₑ": {"in the ab plane": 0.53, "along c": 0.51}, "hole_density_of_states_mass_mₑ": 0.93, "effective_density_of_valence_states_at_300_K_per_cm3": 2.2e+19, "valence_top_at": "Γ", "distance_to_the_next_valence_band_eV": 0.0}, "structure": {"cell": {"a": 6.201, "c": 12.104}, "sites": [["Ag", "2a", 0, 0, 0], ["Zn", "4d", 0, 0.5, 0.25], ["Ga", "2b", 0, 0, 0.5], ["Te", "8i", 0.2411, 0.2411, 0.3717]], "relaxed_in": "r²SCAN+rVV10", "starting_structure": "a guess, made by putting other elements into a structure that a learned potential had relaxed, and scaling its cell"}, "ground_state": {"method": "r²SCAN+rVV10", "program": "dft", "energy_above_hull_meV_per_atom": 5, "magnetic_order": "none"}, "run_times": {"this_property": ["r²SCAN+rVV10 single point with band energies (8 atoms, 36 k-points, bands at 30 k-points): 11 s on 4 vCPUs (AMD EPYC).", "r²SCAN+rVV10 single point with band energies, 5 runs (8 atoms, 36 k-points): from 11 s to 17 s (both of those: bands at 320 k-points) on 16 vCPUs (AMD EPYC), summing to 67 s.", "BoltzTraP2, band interpolation and Boltzmann transport (8 atoms, 4 bands, 639 irreducible k-points): 16 s on 4 vCPUs (AMD EPYC).", "Together these used 20 vCPU-minutes."]}}